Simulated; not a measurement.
{"material": "Pbcn W₂C(010) on P2₁/m ZrS₃(001)", "family": "metals on semiconductors and insulators", "design": {"substrate": "ZrS3", "film": "W2C", "fit": 1}, "method": "One abrupt interface between two stoichiometric slabs in vacuum, at 0 K, with the film strained to the substrate. Indices are on the axes of each space group's standard setting. Each crystal was relaxed beforehand in r²SCAN+rVV10 in VASP. The learned potential PET-MAD ranked its faces and endings, and with D3 chose the arrangement, and but for magnetic metals and some other magnets set the film's thinning and inner displacements and each slab's far face, which DFT holds as they are. r²SCAN+rVV10 in our DFT code (PAW, 480 eV, dipole correction) relaxed up to 6 Å on each side of the interface, and the same atoms of each slab alone, for up to three pairs of endings. The values are those of the pair with the highest work of separation less the cost of its two cuts, which is the potential's less what the bare slabs gain in DFT. Band edges are those of the unstrained bulk crystals in HSE06, plus any spin–orbit shift from r²SCAN in VASP, lined up by the atoms' potentials in each slab's middle, and followed to the interface along any field there.", "check_against_measurements": {"summary": "The barriers were compared with published measurements on 249 pairs, whatever face was measured and with a pair's two barriers related by its measured gap, and were 0.45 eV off for electrons and 0.53 for holes (root mean square), with the largest misses on wide gaps. Their differences between two substrates under one metal beat predicting none, though for electrons only narrowly without the gaps of over 5 eV, but those between two metals on one substrate didn't: they were 0.44 eV off against 0.38, though 70% of those measured at 0.2 eV or more had the right sign. The works were compared with those of 62 pairs, mostly from liquid drops on ceramics or glass and then raised by 28% (the median by which the solid metals' calculated surface energies exceed their liquids' measured surface tensions), and were 0.76 J/m² too high on average, most of all on nitrides, SiC and diamond, and their differences were worse than predicting none (1.04 against 0.54 J/m²). The dipole is unchecked. Where two metals' barriers were calculated to differ by 0.65 eV or more, the measured difference was typically a third of that, so a ranking of metals is the calculation's, and may not hold in real contacts. The 25 electron barriers that were calculated at 0.6 eV or less, with 1.5 eV or more for holes, were 0.5 eV too low on average. About a fifth of the library was added after this comparison: most of its magnets, ordered alloys and semimetals, every crystal of over 24 atoms, and those with Pr, Nd or a noble gas. Eleven electron barriers with those metals, seven of them Cr's, were then 0.77 eV off, or 0.43 without Cr on BN, which was 2.2 eV too low. Three more were stopped unfinished.", "properties": {"electron barrier": {"bar": "missed, with an error in a change of substrate of 0.63 eV, against a bar of 0.40 and 1.31 for predicting no change", "least_change_taken_as_resolved": "0.65 eV"}, "hole barrier": {"bar": "missed, with an error in a change of substrate of 0.80 eV, against a bar of 0.40 and 1.71 for predicting no change", "least_change_taken_as_resolved": "0.8 eV"}}, "failed": {"a barrier's change between two metals on one substrate": "an error of 0.44 eV, against a bar of 0.40 and 0.38 for predicting no change", "work of separation": "an error in a change of 1.04 J/m², against a bar of 0.45 and 0.54 for predicting no change"}}, "known_limit": "Against measurements of liquid metals on crystals with a gap, this method's works of separation did worse than predicting no change. They are those of ideal, clean faces, and can be many times the measured ones, above all on diamond, SiC and nitrides.", "warnings": ["Nothing tests how far the two crystals would react in time, or whether this interface could be grown. Other faces, endings or oxygen contents can give very different values."], "caution": "Some of these results are doubtful; see the notes after them.", "substrate": {"formula": "ZrS3", "space_group": "P2_1/m", "lattice_lengths_A": [5.143, 3.637, 9.022], "face": "(001)", "cells_in_the_ending": 1, "outer_planes_before_relaxing": "S₂, Zr at 1.6 Å, S at 2.5 Å", "on_the_relaxed_bare_face": "each element's outermost atom lies at a depth of 0.0 Å for S and 1.6 Å for Zr", "hse06_gap_eV": 1.97, "r2scan_rvv10_gap_without_spin_orbit_coupling_eV": 1.43, "spin_orbit_coupling_included": true, "bare_ionisation_energy_eV": 6.6, "bare_electron_affinity_eV": 4.64}, "film": {"formula": "W2C", "space_group": "Pbcn", "lattice_lengths_A": [4.705, 6.063, 5.194], "face": "(010)", "cells_in_the_ending": 1, "outer_planes_before_relaxing": "W₂C, W₂C at 1.6 Å", "on_the_relaxed_bare_face": "each element's outermost atom lies at a depth of 0.0 Å for C and 0.3 Å for W", "note": "The lattice lengths are the unstrained crystal's, and the bare levels the strained film's.", "bare_work_function_eV": 4.68}, "fit": "3 cells of W₂C(010) on 4 of ZrS₃(001), with [001] along [100], in 74.8 Å² and 168 atoms; the film is strained by +3.1% and −1.0% in the plane and −1.3% along its normal", "values": {"electron_barrier_eV": 0.31, "hole_barrier_eV": 1.66, "work_of_separation_J_per_m2": 2.56, "shortest_distance_across_A": 2.25, "interface_dipole_eV": -0.27}, "standard_errors": {}, "definitions": {"electron_barrier_eV": "The substrate's conduction edge less the Fermi level.", "hole_barrier_eV": "The Fermi level less the substrate's valence edge.", "work_of_separation_J_per_m2": "The energy to part the interface into two relaxed slabs, with the film still strained.", "shortest_distance_across_A": "The shortest distance between an atom of the substrate and one of the film.", "interface_dipole_eV": "How far joining raises the film's levels against the substrate's, from where a common vacuum level puts them."}, "search": ["the learned potential PET-MAD, with D3's dispersion, relaxed 32 placings of 2 pairs of endings, and has a work of separation of 2.53 J/m² for this one", "ZrS₃ ends, before relaxing and in one cell of its face, in S₂, Zr at 1.6 Å, S at 2.5 Å", "W₂C ends, before relaxing and in one cell of its face, in W₂C, W₂C at 1.6 Å"], "other_endings": ["in the same DFT with W₂C ending in W₂C, W₂C at 1.5 Å, which ranks 0.64 J/m² behind: electron barrier 0.23 eV, hole barrier 1.74 eV, dipole −0.48 eV and work of separation 1.91 J/m², with a bare work function of 4.39 eV for W₂C and W–S nearest across (its joined cell's furthest atom, of S, moved 1.91 Å; less sure, for charge in r²SCAN's own bands, a rearranged joined cell and the start of a reaction or of mixing)"], "bonding": "shortest distance across 2.25 Å (W–S, the film's atom first); contacts within 1.17 times their covalent radii and 0.7 Å of both atoms' shortest: W–S 14.7 per nm² at 2.25–2.69 Å", "structure": {"cell_A": [[0.0, 5.143, 0.0], [-14.547, 0.0, 0.0], [0.0, 0.0, 50.4]], "symbols": "S S Zr S S Zr S S S S Zr S S Zr S S S S Zr S S Zr S S S S Zr S S Zr S S S S Zr S S Zr S S S S Zr S S Zr S S S S Zr S S Zr S S S S Zr S S Zr S S S S Zr S S Zr S S S S Zr S S Zr S S S S Zr S S Zr S S S S Zr S S Zr S S C W W W W C C W W W W C C W W W W C C W W W W C C W W W W C C W W W W C C W W W W C C W W W W C C W W W W C C W W W W C C W W W W C C W W W W C", "substrate_atoms": 96, "positions_from_the_learned_potential_A": [[-10.0, 5.06, 6.89], [-10.01, 1.98, 6.9], [-8.18, 0.95, 8.46], [-8.18, 3.52, 9.38], [-10.0, 0.94, 10.33], [-10.0, 3.52, 11.24], [-8.18, 2.47, 12.8], [-8.18, 4.54, 12.82], [-10.0, 1.09, 15.84], [-10.0, 3.15, 15.86], [-8.18, 2.11, 17.42], [-8.18, 4.68, 18.32], [-10.0, 2.11, 19.29], [-10.0, 4.68, 20.19], [-8.18, 3.64, 21.75], [-8.18, 0.56, 21.77], [-10.0, 2.25, 24.79], [-10.0, 4.31, 24.81], [-8.18, 3.27, 26.36], [-8.21, 0.67, 27.3], [-10.02, 3.27, 28.26], [-10.03, 0.65, 29.17], [-6.73, 4.06, 31.2], [-8.08, 1.49, 30.61], [-6.36, 5.06, 6.89], [-6.37, 1.98, 6.9], [-4.55, 0.95, 8.46], [-4.55, 3.52, 9.38], [-6.37, 0.94, 10.33], [-6.36, 3.52, 11.24], [-4.55, 2.47, 12.8], [-4.55, 4.54, 12.82], [-6.36, 1.09, 15.84], [-6.36, 3.15, 15.86], [-4.55, 2.11, 17.42], [-4.55, 4.68, 18.32], [-6.36, 2.11, 19.29], [-6.36, 4.68, 20.19], [-4.55, 3.64, 21.75], [-4.55, 0.56, 21.77], [-6.36, 2.25, 24.79], [-6.36, 4.31, 24.81], [-4.55, 3.27, 26.36], [-4.53, 0.67, 27.26], [-6.35, 3.17, 28.24], [-6.33, 0.46, 29.1], [-2.65, 4.07, 31.24], [-4.5, 1.27, 30.63], [-2.73, 5.06, 6.89], [-2.73, 1.98, 6.9], [-0.91, 0.95, 8.46], [-0.91, 3.52, 9.38], [-2.73, 0.94, 10.33], [-2.73, 3.52, 11.24], [-0.91, 2.47, 12.8], [-0.91, 4.54, 12.82], [-2.73, 1.09, 15.84], [-2.73, 3.15, 15.86], [-0.91, 2.11, 17.42], [-0.91, 4.68, 18.32], [-2.73, 2.11, 19.29], [-2.73, 4.68, 20.19], [-0.91, 3.64, 21.75], [-0.91, 0.56, 21.77], [-2.73, 2.25, 24.79], [-2.73, 4.31, 24.81], [-0.91, 3.27, 26.36], [-0.85, 0.7, 27.27], [-2.74, 3.22, 28.21], [-2.67, 0.54, 29.11], [-13.85, 4.22, 31.13], [-1.02, 1.74, 30.52], [-13.64, 5.06, 6.89], [-13.64, 1.98, 6.9], [-11.82, 0.95, 8.46], [-11.82, 3.52, 9.38], [-13.64, 0.94, 10.33], [-13.64, 3.52, 11.24], [-11.82, 2.47, 12.8], [-11.82, 4.54, 12.82], [-13.64, 1.09, 15.84], [-13.64, 3.15, 15.86], [-11.82, 2.11, 17.42], [-11.82, 4.68, 18.32], [-13.64, 2.11, 19.29], [-13.64, 4.68, 20.19], [-11.82, 3.64, 21.75], [-11.82, 0.56, 21.77], [-13.64, 2.25, 24.79], [-13.64, 4.31, 24.81], [-11.82, 3.27, 26.36], [-11.83, 0.73, 27.35], [-13.62, 3.33, 28.24], [-13.68, 0.78, 29.22], [-9.81, 4.22, 31.13], [-11.87, 1.58, 31.04], [-14.33, 4.42, 43.51], [-13.33, 2.74, 43.22], [-0.79, 0.96, 43.22], [-13.13, 0.15, 41.91], [-0.98, 3.55, 41.9], [-11.91, 1.85, 41.93], [-11.9, 4.42, 40.42], [-0.96, 1.0, 40.41], [-13.14, 2.71, 40.4], [-1.03, 3.56, 38.91], [-13.08, 0.14, 38.92], [-14.33, 1.85, 38.88], [-14.34, 4.41, 37.43], [-13.08, 2.71, 37.43], [-1.02, 0.98, 37.4], [-13.15, 0.12, 35.91], [-0.94, 3.57, 35.84], [-11.9, 1.82, 35.94], [-11.9, 4.38, 34.36], [-0.92, 0.96, 34.41], [-13.13, 2.73, 34.53], [-0.88, 3.41, 32.76], [-13.11, 0.24, 32.95], [-14.23, 1.86, 32.99], [-4.63, 4.42, 43.51], [-3.63, 2.74, 43.22], [-5.64, 0.96, 43.22], [-3.43, 0.15, 41.91], [-5.83, 3.55, 41.9], [-2.21, 1.85, 41.93], [-2.21, 4.42, 40.42], [-5.81, 1.0, 40.41], [-3.45, 2.71, 40.4], [-5.88, 3.56, 38.91], [-3.38, 0.14, 38.92], [-4.63, 1.85, 38.88], [-4.61, 4.44, 37.43], [-3.38, 2.71, 37.39], [-5.87, 1.0, 37.4], [-3.43, 0.13, 35.88], [-5.87, 3.62, 35.96], [-2.16, 1.83, 35.9], [-2.16, 4.44, 34.23], [-5.81, 1.07, 34.51], [-3.36, 2.77, 34.5], [-5.63, 3.74, 33.13], [-3.61, 0.29, 32.89], [-4.66, 2.0, 33.09], [-9.48, 4.42, 43.51], [-8.48, 2.74, 43.22], [-10.48, 0.96, 43.22], [-8.28, 0.15, 41.91], [-10.68, 3.55, 41.9], [-7.06, 1.85, 41.93], [-7.06, 4.42, 40.42], [-10.66, 1.0, 40.41], [-8.3, 2.71, 40.4], [-10.73, 3.56, 38.91], [-8.23, 0.14, 38.92], [-9.48, 1.85, 38.88], [-9.48, 4.43, 37.44], [-8.24, 2.73, 37.43], [-10.74, 0.97, 37.45], [-8.31, 0.16, 35.91], [-10.64, 3.53, 35.91], [-7.1, 1.9, 35.92], [-7.14, 4.51, 34.37], [-10.65, 0.87, 34.53], [-8.38, 2.76, 34.44], [-10.68, 3.27, 32.98], [-8.35, 0.1, 32.74], [-9.48, 1.7, 33.0]], "relaxed_positions_A": [[-10.0, 5.06, 6.89], [-10.01, 1.98, 6.9], [-8.18, 0.95, 8.46], [-8.18, 3.52, 9.38], [-10.0, 0.94, 10.33], [-10.0, 3.52, 11.24], [-8.18, 2.47, 12.8], [-8.18, 4.54, 12.82], [-10.0, 1.09, 15.84], [-10.0, 3.15, 15.86], [-8.18, 2.11, 17.42], [-8.18, 4.68, 18.32], [-10.0, 2.11, 19.29], [-10.0, 4.68, 20.19], [-8.18, 3.64, 21.75], [-8.18, 0.56, 21.77], [-10.0, 2.25, 24.79], [-10.0, 4.31, 24.81], [-8.18, 3.27, 26.36], [-8.2, 0.68, 27.3], [-10.02, 3.28, 28.26], [-10.03, 0.7, 29.19], [-6.78, 4.1, 31.3], [-8.09, 1.54, 30.62], [-6.36, 5.06, 6.89], [-6.37, 1.98, 6.9], [-4.55, 0.95, 8.46], [-4.55, 3.52, 9.38], [-6.37, 0.94, 10.33], [-6.36, 3.52, 11.24], [-4.55, 2.47, 12.8], [-4.55, 4.54, 12.82], [-6.36, 1.09, 15.84], [-6.36, 3.15, 15.86], [-4.55, 2.11, 17.42], [-4.55, 4.68, 18.32], [-6.36, 2.11, 19.29], [-6.36, 4.68, 20.19], [-4.55, 3.64, 21.75], [-4.55, 0.56, 21.77], [-6.36, 2.25, 24.79], [-6.36, 4.31, 24.81], [-4.55, 3.27, 26.36], [-4.55, 0.67, 27.25], [-6.35, 3.18, 28.26], [-6.34, 0.48, 29.14], [-2.52, 4.05, 31.36], [-4.46, 1.17, 30.65], [-2.73, 5.06, 6.89], [-2.73, 1.98, 6.9], [-0.91, 0.95, 8.46], [-0.91, 3.52, 9.38], [-2.73, 0.94, 10.33], [-2.73, 3.52, 11.24], [-0.91, 2.47, 12.8], [-0.91, 4.54, 12.82], [-2.73, 1.09, 15.84], [-2.73, 3.15, 15.86], [-0.91, 2.11, 17.42], [-0.91, 4.68, 18.32], [-2.73, 2.11, 19.29], [-2.73, 4.68, 20.19], [-0.91, 3.64, 21.75], [-0.91, 0.56, 21.77], [-2.73, 2.25, 24.79], [-2.73, 4.31, 24.81], [-0.91, 3.27, 26.36], [-0.87, 0.66, 27.2], [-2.74, 3.17, 28.21], [-2.66, 0.47, 29.08], [-13.79, 4.18, 31.25], [-0.98, 1.61, 30.37], [-13.64, 5.06, 6.89], [-13.64, 1.98, 6.9], [-11.82, 0.95, 8.46], [-11.82, 3.52, 9.38], [-13.64, 0.94, 10.33], [-13.64, 3.52, 11.24], [-11.82, 2.47, 12.8], [-11.82, 4.54, 12.82], [-13.64, 1.09, 15.84], [-13.64, 3.15, 15.86], [-11.82, 2.11, 17.42], [-11.82, 4.68, 18.32], [-13.64, 2.11, 19.29], [-13.64, 4.68, 20.19], [-11.82, 3.64, 21.75], [-11.82, 0.56, 21.77], [-13.64, 2.25, 24.79], [-13.64, 4.31, 24.81], [-11.82, 3.27, 26.36], [-11.81, 0.72, 27.3], [-13.62, 3.28, 28.22], [-13.68, 0.68, 29.18], [-9.84, 4.34, 31.18], [-11.95, 1.56, 30.95], [-14.34, 4.5, 43.62], [-13.34, 2.82, 43.33], [-0.79, 1.04, 43.33], [-13.14, 0.23, 42.02], [-0.99, 3.63, 42.01], [-11.91, 1.93, 42.03], [-11.91, 4.5, 40.52], [-0.97, 1.08, 40.51], [-13.15, 2.79, 40.51], [-1.04, 3.64, 39.02], [-13.09, 0.22, 39.02], [-14.34, 1.93, 38.99], [-14.34, 4.5, 37.53], [-13.1, 2.81, 37.53], [-1.01, 1.07, 37.5], [-13.15, 0.21, 35.97], [-0.96, 3.66, 35.97], [-11.9, 1.91, 36.06], [-11.91, 4.49, 34.41], [-0.96, 1.06, 34.54], [-13.11, 2.83, 34.62], [-0.85, 3.63, 33.01], [-13.19, 0.36, 33.01], [-14.29, 1.98, 33.07], [-4.64, 4.5, 43.62], [-3.64, 2.82, 43.33], [-5.64, 1.04, 43.33], [-3.44, 0.23, 42.02], [-5.84, 3.63, 42.01], [-2.22, 1.93, 42.03], [-2.22, 4.5, 40.52], [-5.82, 1.08, 40.51], [-3.46, 2.79, 40.51], [-5.89, 3.64, 39.02], [-3.39, 0.22, 39.02], [-4.64, 1.93, 38.99], [-4.63, 4.51, 37.53], [-3.41, 2.81, 37.5], [-5.87, 1.07, 37.5], [-3.45, 0.23, 35.96], [-5.87, 3.67, 36.02], [-2.19, 1.93, 36.03], [-2.22, 4.54, 34.4], [-5.86, 1.12, 34.56], [-3.38, 2.82, 34.57], [-5.63, 3.75, 33.21], [-3.62, 0.28, 32.94], [-4.65, 2.01, 33.13], [-9.49, 4.5, 43.62], [-8.49, 2.82, 43.33], [-10.49, 1.04, 43.33], [-8.29, 0.23, 42.02], [-10.68, 3.63, 42.01], [-7.07, 1.93, 42.03], [-7.06, 4.5, 40.52], [-10.67, 1.08, 40.51], [-8.3, 2.79, 40.51], [-10.74, 3.64, 39.02], [-8.24, 0.22, 39.02], [-9.49, 1.93, 38.99], [-9.49, 4.5, 37.55], [-8.26, 2.8, 37.51], [-10.73, 1.03, 37.55], [-8.32, 0.22, 36.0], [-10.65, 3.61, 36.0], [-7.1, 1.95, 36.02], [-7.15, 4.55, 34.43], [-10.66, 0.98, 34.63], [-8.37, 2.82, 34.57], [-10.62, 3.41, 33.07], [-8.38, 0.19, 32.84], [-9.51, 1.79, 33.08]], "largest_force_eV_per_A": 0.031}, "notes_on_the_results": {"warnings": ["The joined cell has rearranged, moving an atom of S in ZrS₃ by 2.3 Å, and another search could end elsewhere.", "The crystals have begun to react or mix, and the values include that. These atoms have lost at least half of their shortest bonds to their own crystal, and are bonded to the other: 7 S of ZrS₃ (from S to W)."]}, "run_times": ["structure search with the learned potential PET-MAD and D3 (168 atoms): 334 s on 16 vCPUs (AMD EPYC).", "r²SCAN+rVV10 potentials and edges of a bulk crystal in our DFT code (8 atoms): 8 s on 16 vCPUs (AMD EPYC).", "HSE06 band edges of a bulk crystal in our DFT code (8 atoms): 9 s on 16 vCPUs (AMD EPYC).", "r²SCAN+rVV10 relaxation of a slab in our DFT code, 5 runs (72 to 168 atoms): 80 to 1,275 s each on 16 vCPUs (AMD EPYC).", "r²SCAN+rVV10 single point of a slab in our DFT code, 5 runs (72 to 168 atoms): 36 to 716 s each on 16 vCPUs (AMD EPYC, Intel Xeon)."]}